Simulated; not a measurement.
{"material": "F-43m BN(100) on P4mm BaTiO₃(100)", "family": "junctions of semiconductors and insulators", "design": {"substrate": "BaTiO3", "film": "BN F-43m", "fit": 1}, "method": "One abrupt interface between two stoichiometric slabs in vacuum, at 0 K, with the film strained to the substrate. Indices are on the axes of each space group's standard setting. Each crystal was relaxed beforehand in r²SCAN+rVV10 in VASP. The learned potential PET-MAD ranked its faces and endings, and with D3 chose the arrangement, and but for magnetic metals and some other magnets set the film's thinning and inner displacements and each slab's far face, which DFT holds as they are. r²SCAN+rVV10 in our DFT code (PAW, 480 eV, dipole correction) relaxed up to 6 Å on each side of the interface, and the same atoms of each slab alone, for up to three pairs of endings. The values are those of the pair with the highest work of separation less the cost of its two cuts, which is the potential's less what the bare slabs gain in DFT. Band edges are those of the unstrained bulk crystals in HSE06, plus any spin–orbit shift from r²SCAN in VASP, lined up by the atoms' potentials in each slab's middle, and followed to the interface along any field there.", "check_against_measurements": {"summary": "The valence offsets were compared with published measurements on 103 pairs, whatever face was measured, and the conduction offsets on 40, many of them derived from measured gaps. They were 0.91 and 0.93 eV off (root mean square). Half of the valence offsets were within 0.38 eV, but 19 missed by over 1 eV, and the worst by 3.9 eV. Sorted afterwards, those with a face that is said to be made neutral by a partly filled plane, or with a warning of a field, did no better than predicting no change, and those with a gap of over 6 eV were about 1.2 eV off. The work and the dipole are unchecked. About a fifth of the library was added after this comparison: most of its magnets, ordered alloys and semimetals, every crystal of over 24 atoms, and those with Pr, Nd or a noble gas.", "properties": {"valence offset": {"bar": "missed, with a mean error in a change of 0.92 eV, against a bar of 0.35 and 1.76 for predicting no change", "least_change_taken_as_resolved": "0.95 eV"}, "conduction offset": {"bar": "missed, with a mean error in a change of 0.70 eV, against a bar of 0.35 and 1.42 for predicting no change", "least_change_taken_as_resolved": "0.95 eV"}}}, "known_limit": "Our DFT code often warns that a k-mesh, which is shifted off Γ, lacks the crystal's symmetry. For 107 bulk crystals with that warning, the HSE06 gaps were within 0.1 eV of VASP's. Its effect on the slabs is untested.", "warnings": ["Nothing tests how far the two crystals would react in time, or whether this interface could be grown. Other faces, endings or oxygen contents can give very different values."], "caution": "Some of these results are doubtful; see the notes after them.", "substrate": {"formula": "BaTiO3", "space_group": "P4mm", "lattice_lengths_A": [3.976, 3.976, 4.038], "face": "(100)", "cells_in_the_ending": 1, "outer_planes_before_relaxing": "TiO₂, BaO at 2.0 Å", "on_the_relaxed_bare_face": "each element's outermost atom lies at a depth of 0.0 Å for O, 0.1 Å for Ti and 1.9 Å for Ba", "hse06_gap_eV": 3.28, "r2scan_rvv10_gap_without_spin_orbit_coupling_eV": 2.21, "spin_orbit_coupling_included": true, "bare_ionisation_energy_eV": 7.44, "bare_electron_affinity_eV": 4.16}, "film": {"formula": "BN", "space_group": "F-43m", "lattice_lengths_A": [3.611, 3.611, 3.611], "face": "(100)", "cells_in_the_ending": 2, "outer_planes_before_relaxing": "B, N₂ at 0.9 Å, B₂ at 1.8 Å, N₂ at 2.7 Å", "on_the_relaxed_bare_face": "each element's outermost atom lies at a depth of 0.0 Å for B and 0.4 Å for N", "note": "The lattice lengths are the unstrained crystal's, and the bare levels the strained film's.", "hse06_gap_eV": 5.79, "r2scan_rvv10_gap_without_spin_orbit_coupling_eV": 4.96, "spin_orbit_coupling_included": false, "bare_ionisation_energy_eV": 6.25, "bare_electron_affinity_eV": 0.46}, "fit": "10 cells of BN(100) on 4 of BaTiO₃(100), with [02-1] along [010], in 64.2 Å² and 260 atoms; the film is strained by +0.0% and −1.5% in the plane and +0.4% along its normal", "values": {"valence_offset_eV": 1.42, "conduction_offset_eV": 3.93, "work_of_separation_J_per_m2": 2.94, "shortest_distance_across_A": 1.37, "interface_dipole_eV": 0.22, "alignment": "staggered (type II), with the lower conduction edge in BaTiO₃ and the higher valence edge in BN"}, "standard_errors": {}, "definitions": {"valence_offset_eV": "The film's valence edge less the substrate's.", "conduction_offset_eV": "The film's conduction edge less the substrate's.", "work_of_separation_J_per_m2": "The energy to part the interface into two relaxed slabs, with the film still strained.", "shortest_distance_across_A": "The shortest distance between an atom of the substrate and one of the film.", "interface_dipole_eV": "How far joining raises the film's levels against the substrate's, from where a common vacuum level puts them."}, "search": ["the learned potential PET-MAD, with D3's dispersion, relaxed 32 placings of 4 pairs of endings, and has a work of separation of 3.18 J/m² for this one", "BaTiO₃ ends, before relaxing and in one cell of its face, in TiO₂, BaO at 2.0 Å", "BN(100) is made neutral by a partly filled outer plane, and ends, before relaxing and in 2 cells of its face, in B, N₂ at 0.9 Å, B₂ at 1.8 Å, N₂ at 2.7 Å"], "other_endings": [], "bonding": "shortest distance across 1.37 Å (B–O, the film's atom first); contacts within 1.17 times their covalent radii and 0.7 Å of both atoms' shortest: B–O 7.8 per nm² at 1.37–1.41 Å, N–Ti 9.3 per nm² at 1.99–2.20 Å", "structure": {"cell_A": [[7.952, 0.0, 0.0], [0.0, 8.076, 0.0], [0.0, 0.0, 48.0]], "symbols": "Ba O Ti O O Ba O Ti O O Ba O Ti O O Ba O Ti O O Ba O Ti O O Ba O Ti O O Ba O Ti O O Ba O Ti O O Ba O Ti O O Ba O Ti O O Ba O Ti O O Ba O Ti O O Ba O Ti O O Ba O Ti O O Ba O Ti O O Ba O Ti O O Ba O Ti O O Ba O Ti O O Ba O Ti O O Ba O Ti O O B N N B B N N B B N N B B N N B B N N B B N N B B N N B B N N B B N N B B N N B B N N B B N N B B N N B B N N B B N N B B N N B B N N B B N N B B N N B B N N B B N N B B N N B B N N B B N N B B N N B B N N B B N N B B N N B B N N B B N N B B N N B B N N B B N N B B N N B B N N B B N N B B N N B B N N B B N N B B N N B", "substrate_atoms": 100, "positions_from_the_learned_potential_A": [[0.01, 0.02, 7.44], [1.98, 1.97, 7.4], [2.0, 2.07, 9.29], [1.99, 3.97, 9.3], [7.94, 1.98, 9.31], [0.0, 0.01, 11.35], [1.99, 1.97, 11.34], [1.99, 2.09, 13.31], [1.99, 3.95, 13.31], [0.0, 1.97, 13.31], [0.0, 0.01, 15.29], [1.99, 1.97, 15.29], [1.99, 2.09, 17.28], [1.99, 3.95, 17.28], [0.0, 1.97, 17.28], [0.0, 0.01, 19.27], [1.99, 1.97, 19.27], [1.96, 2.04, 21.15], [2.01, 3.89, 21.3], [0.08, 1.96, 21.34], [7.89, 8.02, 23.48], [2.2, 1.85, 23.5], [2.35, 1.89, 25.29], [1.71, 3.82, 25.15], [0.32, 1.76, 25.6], [0.01, 4.06, 7.44], [1.98, 6.01, 7.4], [2.0, 6.11, 9.29], [1.99, 8.01, 9.3], [7.94, 6.02, 9.31], [0.0, 4.05, 11.35], [1.99, 6.01, 11.34], [1.99, 6.13, 13.31], [1.99, 7.99, 13.31], [0.0, 6.01, 13.31], [0.0, 4.05, 15.29], [1.99, 6.01, 15.29], [1.99, 6.13, 17.28], [1.99, 7.99, 17.28], [0.0, 6.01, 17.28], [0.0, 4.05, 19.27], [1.99, 6.01, 19.27], [1.93, 6.15, 21.32], [1.98, 8.04, 21.28], [7.91, 6.01, 21.29], [7.93, 4.09, 23.2], [1.92, 6.02, 23.13], [1.91, 5.31, 25.94], [2.68, 0.09, 25.62], [0.04, 6.17, 25.58], [3.99, 0.02, 7.44], [5.96, 1.97, 7.4], [5.98, 2.07, 9.29], [5.96, 3.97, 9.3], [3.97, 1.98, 9.31], [3.98, 0.01, 11.35], [5.96, 1.97, 11.34], [5.96, 2.09, 13.31], [5.96, 3.95, 13.31], [3.98, 1.97, 13.31], [3.98, 0.01, 15.29], [5.96, 1.97, 15.29], [5.96, 2.09, 17.28], [5.96, 3.95, 17.28], [3.98, 1.97, 17.28], [3.98, 0.01, 19.27], [5.96, 1.97, 19.27], [5.94, 2.06, 21.36], [5.97, 4.0, 21.3], [4.0, 1.95, 21.29], [3.99, 8.0, 23.18], [6.0, 2.01, 23.21], [6.24, 2.69, 26.0], [6.29, 4.23, 25.29], [4.05, 2.86, 25.68], [3.99, 4.06, 7.44], [5.96, 6.01, 7.4], [5.98, 6.11, 9.29], [5.96, 8.01, 9.3], [3.97, 6.02, 9.31], [3.98, 4.05, 11.35], [5.96, 6.01, 11.34], [5.96, 6.13, 13.31], [5.96, 7.99, 13.31], [3.98, 6.01, 13.31], [3.98, 4.05, 15.29], [5.96, 6.01, 15.29], [5.96, 6.13, 17.28], [5.96, 7.99, 17.28], [3.98, 6.01, 17.28], [3.98, 4.05, 19.27], [5.96, 6.01, 19.27], [5.95, 6.11, 21.13], [6.0, 7.97, 21.31], [4.03, 6.03, 21.28], [3.97, 4.05, 23.16], [5.88, 6.16, 23.62], [5.45, 6.15, 25.43], [5.57, 8.07, 25.58], [3.75, 5.63, 25.24], [0.14, 8.01, 40.6], [6.9, 4.37, 40.22], [7.7, 6.8, 40.22], [0.14, 3.97, 39.31], [0.94, 6.39, 39.31], [0.53, 5.18, 38.4], [6.12, 5.98, 38.4], [0.14, 8.01, 37.49], [7.3, 5.58, 37.49], [6.9, 4.37, 36.6], [7.69, 6.79, 36.6], [0.14, 3.97, 35.69], [0.93, 6.39, 35.69], [0.54, 5.18, 34.79], [6.1, 5.99, 34.79], [0.14, 8.0, 33.88], [7.3, 5.58, 33.88], [6.9, 4.37, 32.97], [7.69, 6.79, 32.97], [6.5, 7.2, 32.07], [0.93, 6.39, 32.07], [0.54, 5.18, 31.16], [6.1, 5.99, 31.16], [0.14, 8.01, 30.27], [7.3, 5.6, 30.26], [6.9, 4.39, 29.36], [7.72, 6.8, 29.37], [6.55, 7.21, 28.43], [0.99, 6.43, 28.49], [0.62, 5.17, 27.61], [6.24, 5.95, 27.43], [7.55, 5.77, 26.81], [1.73, 4.78, 40.6], [0.53, 1.13, 40.22], [1.34, 3.57, 40.22], [1.73, 0.74, 39.31], [2.53, 3.16, 39.31], [2.12, 1.95, 38.4], [7.71, 2.75, 38.4], [1.73, 4.78, 37.49], [0.94, 2.35, 37.49], [0.54, 1.14, 36.6], [1.33, 3.56, 36.6], [1.73, 0.74, 35.69], [2.52, 3.16, 35.69], [2.13, 1.95, 34.79], [7.69, 2.76, 34.79], [1.73, 4.77, 33.88], [0.93, 2.35, 33.88], [0.54, 1.14, 32.97], [1.33, 3.56, 32.97], [0.14, 3.97, 32.07], [2.52, 3.16, 32.07], [2.13, 1.95, 31.16], [7.69, 2.76, 31.16], [1.74, 4.78, 30.26], [0.94, 2.36, 30.26], [0.52, 1.15, 29.37], [1.32, 3.57, 29.35], [0.13, 3.99, 28.47], [2.46, 3.15, 28.4], [1.97, 1.99, 27.47], [7.58, 2.79, 27.6], [0.67, 2.18, 26.87], [4.91, 6.39, 40.6], [3.72, 2.75, 40.22], [4.52, 5.19, 40.22], [4.91, 2.35, 39.31], [5.71, 4.78, 39.31], [5.3, 3.57, 38.4], [2.93, 4.37, 38.4], [4.91, 6.39, 37.49], [4.12, 3.97, 37.49], [3.72, 2.76, 36.6], [4.51, 5.18, 36.6], [4.91, 2.35, 35.69], [5.71, 4.77, 35.69], [5.31, 3.56, 34.79], [2.92, 4.37, 34.79], [4.91, 6.39, 33.88], [4.12, 3.97, 33.88], [3.72, 2.76, 32.97], [4.51, 5.18, 32.97], [3.32, 5.58, 32.07], [5.71, 4.77, 32.07], [5.31, 3.56, 31.16], [2.92, 4.37, 31.16], [4.92, 6.39, 30.25], [4.11, 3.97, 30.23], [3.68, 2.75, 29.33], [4.53, 5.19, 29.32], [3.37, 5.62, 28.4], [5.75, 4.78, 28.4], [5.28, 3.54, 27.56], [2.97, 4.37, 27.47], [4.06, 3.68, 26.81], [6.5, 3.16, 40.6], [5.31, 7.6, 40.22], [6.11, 1.96, 40.22], [6.5, 7.2, 39.31], [7.3, 1.55, 39.31], [6.89, 0.34, 38.4], [4.53, 1.14, 38.4], [6.5, 3.16, 37.49], [5.71, 0.74, 37.49], [5.31, 7.6, 36.6], [6.1, 1.95, 36.6], [6.5, 7.2, 35.69], [7.3, 1.54, 35.69], [6.9, 0.33, 34.79], [4.51, 1.14, 34.79], [6.5, 3.16, 33.88], [5.71, 0.74, 33.88], [5.31, 7.6, 32.97], [6.1, 1.95, 32.97], [4.91, 2.35, 32.07], [7.3, 1.54, 32.07], [6.9, 0.33, 31.16], [4.51, 1.14, 31.16], [6.5, 3.17, 30.27], [5.7, 0.72, 30.27], [5.32, 7.57, 29.36], [6.07, 1.96, 29.41], [4.88, 2.29, 28.48], [7.24, 1.51, 28.51], [6.86, 0.37, 27.62], [4.56, 1.12, 27.59], [5.64, 0.47, 26.88], [3.32, 1.55, 40.6], [2.12, 5.98, 40.22], [2.93, 0.34, 40.22], [3.32, 5.58, 39.31], [4.12, 8.01, 39.31], [3.71, 6.8, 38.4], [1.34, 7.6, 38.4], [3.32, 1.54, 37.49], [2.53, 7.2, 37.49], [2.13, 5.99, 36.6], [2.92, 0.33, 36.6], [3.32, 5.58, 35.69], [4.12, 8.0, 35.69], [3.72, 6.79, 34.79], [1.33, 7.6, 34.79], [3.32, 1.54, 33.88], [2.52, 7.2, 33.88], [2.13, 5.99, 32.97], [2.92, 0.33, 32.97], [1.73, 0.74, 32.07], [4.12, 8.0, 32.07], [3.72, 6.79, 31.16], [1.33, 7.6, 31.16], [3.31, 1.55, 30.26], [2.54, 7.21, 30.26], [2.16, 5.97, 29.37], [2.93, 0.36, 29.37], [1.7, 0.74, 28.44], [4.13, 8.01, 28.45], [3.71, 6.84, 27.53], [1.4, 7.58, 27.62], [2.62, 7.53, 26.87]], "relaxed_positions_A": [[0.01, 0.02, 7.44], [1.98, 1.97, 7.4], [2.0, 2.07, 9.29], [1.99, 3.97, 9.3], [7.94, 1.98, 9.31], [0.0, 0.01, 11.35], [1.99, 1.97, 11.34], [1.99, 2.09, 13.31], [1.99, 3.95, 13.31], [0.0, 1.97, 13.31], [0.0, 0.01, 15.29], [1.99, 1.97, 15.29], [1.99, 2.09, 17.28], [1.99, 3.95, 17.28], [0.0, 1.97, 17.28], [0.0, 0.01, 19.27], [1.99, 1.97, 19.27], [1.97, 2.04, 21.18], [2.0, 3.9, 21.29], [0.07, 1.97, 21.33], [7.9, 8.02, 23.54], [2.19, 1.87, 23.48], [2.36, 1.92, 25.29], [1.7, 3.84, 25.17], [0.33, 1.77, 25.59], [0.01, 4.06, 7.44], [1.98, 6.01, 7.4], [2.0, 6.11, 9.29], [1.99, 8.01, 9.3], [7.94, 6.02, 9.31], [0.0, 4.05, 11.35], [1.99, 6.01, 11.34], [1.99, 6.13, 13.31], [1.99, 7.99, 13.31], [0.0, 6.01, 13.31], [0.0, 4.05, 15.29], [1.99, 6.01, 15.29], [1.99, 6.13, 17.28], [1.99, 7.99, 17.28], [0.0, 6.01, 17.28], [0.0, 4.05, 19.27], [1.99, 6.01, 19.27], [1.94, 6.16, 21.33], [1.98, 8.04, 21.27], [7.91, 6.02, 21.28], [7.93, 4.09, 23.22], [1.93, 6.03, 23.12], [1.92, 5.32, 25.98], [2.68, 0.1, 25.59], [0.03, 6.16, 25.55], [3.99, 0.02, 7.44], [5.96, 1.97, 7.4], [5.98, 2.07, 9.29], [5.96, 3.97, 9.3], [3.97, 1.98, 9.31], [3.98, 0.01, 11.35], [5.96, 1.97, 11.34], [5.96, 2.09, 13.31], [5.96, 3.95, 13.31], [3.98, 1.97, 13.31], [3.98, 0.01, 15.29], [5.96, 1.97, 15.29], [5.96, 2.09, 17.28], [5.96, 3.95, 17.28], [3.98, 1.97, 17.28], [3.98, 0.01, 19.27], [5.96, 1.97, 19.27], [5.95, 2.06, 21.37], [5.97, 4.0, 21.29], [3.98, 1.95, 21.27], [3.99, 8.0, 23.2], [5.99, 1.99, 23.19], [6.24, 2.68, 26.06], [6.3, 4.19, 25.29], [4.04, 2.89, 25.67], [3.99, 4.06, 7.44], [5.96, 6.01, 7.4], [5.98, 6.11, 9.29], [5.96, 8.01, 9.3], [3.97, 6.02, 9.31], [3.98, 4.05, 11.35], [5.96, 6.01, 11.34], [5.96, 6.13, 13.31], [5.96, 7.99, 13.31], [3.98, 6.01, 13.31], [3.98, 4.05, 15.29], [5.96, 6.01, 15.29], [5.96, 6.13, 17.28], [5.96, 7.99, 17.28], [3.98, 6.01, 17.28], [3.98, 4.05, 19.27], [5.96, 6.01, 19.27], [5.96, 6.11, 21.17], [5.99, 7.97, 21.29], [4.02, 6.03, 21.27], [3.98, 4.06, 23.17], [5.88, 6.14, 23.57], [5.45, 6.15, 25.45], [5.58, 8.06, 25.56], [3.75, 5.61, 25.22], [0.15, 8.02, 40.6], [6.91, 4.38, 40.22], [7.71, 6.82, 40.22], [0.15, 3.98, 39.31], [0.95, 6.41, 39.31], [0.54, 5.2, 38.4], [6.13, 6.0, 38.4], [0.15, 8.02, 37.49], [7.31, 5.6, 37.49], [6.91, 4.39, 36.6], [7.7, 6.81, 36.6], [0.15, 3.98, 35.69], [0.94, 6.4, 35.69], [0.55, 5.19, 34.78], [6.11, 6.0, 34.78], [0.15, 8.02, 33.88], [7.31, 5.6, 33.88], [6.91, 4.39, 32.97], [7.7, 6.81, 32.97], [6.51, 7.21, 32.06], [0.94, 6.4, 32.06], [0.55, 5.19, 31.16], [6.11, 6.0, 31.16], [0.15, 8.02, 30.26], [7.31, 5.6, 30.25], [6.9, 4.4, 29.35], [7.73, 6.8, 29.35], [6.56, 7.22, 28.42], [1.02, 6.43, 28.47], [0.62, 5.18, 27.6], [6.25, 5.96, 27.41], [7.55, 5.76, 26.8], [1.74, 4.79, 40.6], [0.54, 1.15, 40.22], [1.34, 3.59, 40.22], [1.74, 0.75, 39.31], [2.54, 3.18, 39.31], [2.13, 1.97, 38.4], [7.72, 2.77, 38.4], [1.74, 4.79, 37.49], [0.94, 2.37, 37.49], [0.55, 1.16, 36.6], [1.34, 3.58, 36.6], [1.74, 0.75, 35.69], [2.53, 3.17, 35.69], [2.14, 1.96, 34.78], [7.7, 2.77, 34.78], [1.74, 4.79, 33.88], [0.94, 2.37, 33.88], [0.55, 1.16, 32.97], [1.34, 3.58, 32.97], [0.15, 3.98, 32.06], [2.53, 3.17, 32.06], [2.14, 1.96, 31.16], [7.7, 2.77, 31.16], [1.75, 4.79, 30.25], [0.94, 2.36, 30.25], [0.53, 1.15, 29.36], [1.33, 3.57, 29.35], [0.14, 3.99, 28.47], [2.47, 3.16, 28.4], [1.97, 2.0, 27.45], [7.59, 2.8, 27.59], [0.66, 2.17, 26.87], [4.92, 6.41, 40.6], [3.72, 2.76, 40.22], [4.53, 5.2, 40.22], [4.92, 2.37, 39.31], [5.72, 4.79, 39.31], [5.31, 3.58, 38.4], [2.94, 4.38, 38.4], [4.92, 6.41, 37.49], [4.13, 3.98, 37.49], [3.73, 2.77, 36.6], [4.52, 5.19, 36.6], [4.92, 2.37, 35.69], [5.72, 4.79, 35.69], [5.32, 3.58, 34.78], [2.93, 4.39, 34.78], [4.92, 6.4, 33.88], [4.13, 3.98, 33.88], [3.73, 2.77, 32.97], [4.52, 5.19, 32.97], [3.33, 5.6, 32.06], [5.72, 4.79, 32.06], [5.32, 3.58, 31.16], [2.93, 4.39, 31.16], [4.93, 6.4, 30.25], [4.12, 3.98, 30.23], [3.69, 2.76, 29.33], [4.55, 5.2, 29.31], [3.37, 5.62, 28.4], [5.75, 4.79, 28.39], [5.27, 3.56, 27.56], [2.96, 4.37, 27.48], [4.05, 3.7, 26.81], [6.51, 3.18, 40.6], [5.32, 7.61, 40.22], [6.12, 1.97, 40.22], [6.51, 7.21, 39.31], [7.31, 1.56, 39.31], [6.9, 0.35, 38.4], [4.54, 1.15, 38.4], [6.51, 3.18, 37.49], [5.72, 0.75, 37.49], [5.32, 7.62, 36.6], [6.11, 1.96, 36.6], [6.51, 7.21, 35.69], [7.31, 1.56, 35.69], [6.91, 0.35, 34.78], [4.52, 1.16, 34.78], [6.51, 3.17, 33.88], [5.72, 0.75, 33.88], [5.32, 7.62, 32.97], [6.11, 1.96, 32.97], [4.92, 2.37, 32.06], [7.31, 1.56, 32.06], [6.91, 0.35, 31.16], [4.52, 1.16, 31.16], [6.5, 3.17, 30.26], [5.71, 0.74, 30.26], [5.33, 7.58, 29.35], [6.09, 1.97, 29.4], [4.9, 2.29, 28.47], [7.23, 1.51, 28.5], [6.87, 0.37, 27.58], [4.56, 1.14, 27.55], [5.63, 0.45, 26.89], [3.33, 1.56, 40.6], [2.13, 6.0, 40.22], [2.94, 0.36, 40.22], [3.33, 5.6, 39.31], [4.13, 8.02, 39.31], [3.72, 6.81, 38.4], [1.35, 7.61, 38.4], [3.33, 1.56, 37.49], [2.54, 7.21, 37.49], [2.14, 6.0, 36.6], [2.93, 0.35, 36.6], [3.33, 5.6, 35.69], [4.13, 8.02, 35.69], [3.73, 6.81, 34.78], [1.34, 7.62, 34.78], [3.33, 1.56, 33.88], [2.53, 7.21, 33.88], [2.14, 6.0, 32.97], [2.93, 0.35, 32.97], [1.74, 0.75, 32.06], [4.13, 8.02, 32.06], [3.73, 6.81, 31.16], [1.34, 7.62, 31.16], [3.32, 1.56, 30.25], [2.54, 7.21, 30.25], [2.18, 5.98, 29.36], [2.93, 0.37, 29.35], [1.7, 0.74, 28.42], [4.13, 8.02, 28.44], [3.73, 6.83, 27.49], [1.42, 7.59, 27.58], [2.65, 7.57, 26.86]], "largest_force_eV_per_A": 0.2}, "notes_on_the_results": {"warnings": ["BN's bare levels, and so the dipole, are those of its partly filled plane, and may be far from a real surface's. So may the line-up, where the crystals hardly bond."]}, "run_times": ["structure search with the learned potential PET-MAD and D3 (260 atoms): 1,569 s on 16 vCPUs (AMD EPYC).", "r²SCAN+rVV10 potentials and edges of a bulk crystal in our DFT code, 2 runs (2 to 5 atoms): 5 to 7 s each on 16 vCPUs (AMD EPYC, Intel Xeon).", "HSE06 band edges of a bulk crystal in our DFT code, 2 runs (2 to 5 atoms): 6 to 14 s each on 16 vCPUs (AMD EPYC, Intel Xeon).", "r²SCAN+rVV10 relaxation of a slab in our DFT code, 3 runs (100 to 260 atoms): 52 to 923 s each on 16 vCPUs (AMD EPYC, Intel Xeon).", "r²SCAN+rVV10 single point of a slab in our DFT code, 3 runs (100 to 260 atoms): 125 to 412 s each on 16 vCPUs (AMD EPYC, Intel Xeon)."]}